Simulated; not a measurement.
{"formula": "Sr5Sn3F", "space_group": "I4/mcm", "property": "orbital make-up of the electronic states", "method": {"name": "r²SCAN, with Löwdin's projections of the states", "program": "our DFT code", "known_error": "In our tests on 61 crystals, our DFT code and VASP agreed within 0.05 eV on a centre and 1 point on a share nine times in ten, but another choice of orbitals often changes a share by 10 to 60% of itself, and typically moves a centre by 0.1 eV, or by 0.3 for an early metal's d and 0.7 for a metal's p."}, "notes": ["Our DFT code projects the states on free atoms' orbitals, made orthogonal by Löwdin's method, and our own script averages over energy, so counts and shares are approximate.", "A shell's centre is the mean energy of the middle 80% of its filled states, over all its element's atoms, and its marks are the means around their 10% and 90% points. Its count includes its share of the bonds, so a formally empty shell has one too.", "What a shell has below the lowest energy that is counted, as in the 2s bands of N, O and F, is left out, so its count can be short.", "Energies are from the Fermi level, and states are counted down to −12 eV, or −17 for Sn 5s. A shell may have gaps between its marks, so its centre is a mean and needn't be a level. Weight in a distant band can pull a mark far out, and the centre too.", "Densities of states are of both spins, and are converged to about 5%, except beside narrow peaks and in dips. Those at the Fermi level are averaged over about 0.1 eV, so beside a steep edge they take in its tail.", "The rest of the states lies in shells that aren't named, such as most elements' outer s, or in no orbital, as between the atoms. Most metals' empty p shells aren't projected on, so their neighbours' counts and shares take in part of that weight.", "The empty d shell of Sr is projected on for the shares, and not for the counts.", "The d shell of Sr is wide enough to take in part of the neighbours' states, so its weight at the Fermi level can be too high.", "These states are calculated without spin–orbit coupling, which would split Sn 5p."], "caution": "The crystal's structure or ground state is in some doubt; see the notes after the results.", "values": {"filled_shells": {"Sn 5s": {"electrons_per_atom": 1.7, "centre_eV": -6.52, "lower_mark_eV": -7.9, "upper_mark_eV": -4.9}, "Sn 5p": {"electrons_per_atom": 4.0, "centre_eV": -1.09, "lower_mark_eV": -2.4, "upper_mark_eV": -0.3}, "F 2p": {"electrons_per_atom": 5.8, "centre_eV": -6.96, "lower_mark_eV": -7.0, "upper_mark_eV": -6.9}}, "states_at_the_fermi_level_per_eV_per_atom": 0.43, "mean_states_per_eV_per_atom_in_ranges_from_the_fermi_level": {"−1.5 to 0 eV": 0.76, "−0.3 to 0 eV": 0.61, "0 to 0.3 eV": 0.36, "0 to 1.5 eV": 0.19}, "shares_at_the_fermi_level_percent": {"Sn 5p": 59, "Sr 4d": 37, "the rest": 3}, "states_at_the_fermi_level_per_eV_per_atom_of_its_element": {"Sr 4d": 0.29, "Sn 5s": 0.002, "Sn 5p": 0.76, "F 2p": 0.007}}, "structure": {"cell": {"a": 8.583, "c": 16.093}, "sites": [["Sr", "4c", 0, 0, 0], ["Sr", "16l", 0.1614, 0.6614, 0.1524], ["Sn", "4a", 0, 0, 0.25], ["Sn", "8h", 0.3795, 0.8795, 0], ["F", "4b", 0, 0.5, 0.25]], "relaxed_in": "r²SCAN", "starting_structure": "a guess, made by putting other elements into another crystal's structure, and relaxing or resizing it with learned potentials"}, "ground_state": {"method": "r²SCAN", "program": "our DFT code", "energy_above_hull_meV_per_atom": 0, "magnetic_order": "ferromagnetic", "kind_of_order_is_decided_in_this_method": false}, "notes_on_the_results": {"notes": ["Within 1.5 eV of the Fermi level the density of states, per eV and atom and averaged over about 0.1 eV, is highest (1.22) at −0.60 eV. It stays above half of that from −1.23 to −0.12 eV. Unaveraged, it is under 0.002, as in a gap or a very light band, from about +0.33 to +1.08 eV.", "The remaining notes are on the crystal's structure and ground state.", "The magnetic order is undecided, since a rougher run with opposed spins, which are slight within the atomic spheres, ended near or below parallel spins and wasn't followed up. DFT often gives a metal weak moments that the real one lacks, so this one's may not be real."]}, "run_times": {"this_property": ["Our DFT code, r²SCAN single point with density of states, 2 runs (18 atoms, 5×5×5 k-mesh, 9×9×9 k-mesh for the density of states, spin-polarised): 1.9 to 2.0 min each on 16 vCPUs (AMD EPYC).", "Of these, the runs added for the analysis of the shells (methods run: r²SCAN) used 33 vCPU-minutes.", "Of these, the runs added for the analysis of the Fermi level (methods run: r²SCAN) used 31 vCPU-minutes.", "A calculation may also rest on runs that weren't added for it."]}}